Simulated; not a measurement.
{"title": "Ge dissolved in tetragonal Mo₂N", "series": ["Ge in conducting nitrides, between the sites", "Ge in conducting nitrides, on a metal's site", "Ge in conducting nitrides, on a non-metal's site", "Guests in tetragonal Mo₂N, between the sites", "Guests in tetragonal Mo₂N, on the Mo site", "Guests in tetragonal Mo₂N, on the N site"], "method": "Plane-wave PAW DFT in our DFT code, in a neutral periodic cell of the ideal crystal, of fixed size, at 0 K, with no zero-point energy or spin–orbit coupling. The learned potential PET-OMat-S 1.0 proposed starting structures, and gives none of the values. r²SCAN relaxed them with quicker settings: a 2×2×2 k-mesh, a smearing of 0.2 eV, coarser grids, larger cores for a host's late metals, and plane waves that fade out around 390 eV. r²SCAN's energies are single points at those structures, on a 6×6×6 mesh (interpolated from a coarser one) with that cutoff at 510 eV and a search for lower electronic and magnetic states, and are extrapolated from a smearing of 0.1 eV to none. PBEsol, RPBE and optB86b-vdW gave single points on the coarse mesh, with spin only where r²SCAN has moments and with those structures stretched to each one's own lattice, and take r²SCAN's correction for the mesh.", "definitions": "A solution energy is that of putting one guest atom in the crystal, and is positive where that costs energy. The guest comes from diamond-cubic Ge. A removed host atom joins its own pure element (body-centred cubic Mo; N₂ gas), so energies for different sites aren't for one equilibrium. A relaxation volume is by how much the defect would swell the crystal at a fixed shape (which the bulk modulus also assumes), from the cell's pressure. The strain energy is roughly what that swelling would take off the solution energy, and hasn't been taken off.", "known_errors": "These solution energies haven't been checked against measurements. In tests, a final mesh 1.6 times as dense moved 9 solution energies by 0.03 eV on average (0.9% of their size, and 0.06 eV at most). Cells of twice the size moved 15 solution energies by 0.05 eV on average (1.4% of their size, and 0.19 eV at most). VASP in our DFT code's place moved 9 solution energies by 0.01 eV on average (0.3% of their size, and 0.03 eV at most).", "doubts": ["Some of these results are doubtful; see the notes after them."], "host": {"name": "tetragonal Mo₂N", "structure": "β-Mo₂N type, which is rock salt with ordered vacancies on half the nitrogen sites", "space_group": "I4_1/amd (141)", "r²SCAN lattice constants, Å": [4.254, 4.254, 7.929], "r²SCAN bulk modulus, GPa": 318, "supercell": "96 sites, at least 11.63 Å from their images", "formation energy, eV per atom": {"r²SCAN": -0.32, "PBEsol": -0.41, "RPBE": -0.14, "optB86b-vdW": -0.39}, "r²SCAN mean Bader charges, e": {"Mo": 0.79, "N": -1.57}}, "sites": {"on the Mo site": {"solution energy, eV": {"against pure Mo": {"r²SCAN": 1.39, "PBEsol": 1.31, "RPBE": 1.21, "optB86b-vdW": 1.3}}, "agreement": "r²SCAN, PBEsol, RPBE and optB86b-vdW put it from 1.21 to 1.39 eV, a spread of 13% of r²SCAN's value.", "in r²SCAN": {"guest's nearest atoms' distances, Å": {"N": [2.34, 2.34, 2.49], "Mo": [2.5, 2.51, 2.73, 2.73, 2.75, 3.02, 3.02]}, "guest's Bader charge, e": 0.13, "guest's Bader volume, Å³": 13.7, "guest's moment, μB": 0.0, "relaxation volume, Å³": 2.1, "those distances in the perfect crystal, Å": {"N": [2.09, 2.13, 2.13]}, "guest's distance from the site, Å": 0.35, "largest move of a host atom, Å": 0.28, "strain energy of the fixed cell, eV": 0.0, "atoms around the guest (x y z from it, Å)": "N 0.16 2.28 0.49; N 0.16 -2.28 0.49; N 0.18 0.00 2.48; Mo 2.15 0.00 -1.27; Mo -2.07 0.00 -1.42; Mo 0.16 2.19 -1.62; Mo 0.16 -2.19 -1.62; Mo -1.85 0.00 2.04; Mo -1.96 2.26 0.42; Mo -1.96 -2.27 0.42; Mo 2.25 0.00 2.25; Mo 2.27 2.21 0.53; Mo 2.27 -2.21 0.53; Mo 0.21 2.11 2.56; Mo 0.21 -2.11 2.56; N -1.97 2.14 -1.67; N -1.97 -2.14 -1.67; N 2.29 2.10 -1.57; N 2.29 -2.10 -1.57"}}, "on the N site": {"solution energy, eV": {"against pure N": {"r²SCAN": 4.75, "PBEsol": 4.92, "RPBE": 4.05, "optB86b-vdW": 4.84}}, "agreement": "r²SCAN, PBEsol, RPBE and optB86b-vdW put it from 4.05 to 4.92 eV, a spread of 18% of r²SCAN's value.", "in r²SCAN": {"guest's nearest atoms' distances, Å": {"Mo": [2.37, 2.37, 2.37, 2.37, 2.38, 2.38], "N": [2.99, 2.99, 2.99, 2.99]}, "guest's Bader charge, e": -0.81, "guest's Bader volume, Å³": 14.5, "guest's moment, μB": 0.0, "relaxation volume, Å³": 15.9, "those distances in the perfect crystal, Å": {"Mo": [2.09, 2.09, 2.13, 2.13, 2.13, 2.13]}, "guest's distance from the site, Å": 0.0, "largest move of a host atom, Å": 0.3, "strain energy of the fixed cell, eV": 0.22, "atoms around the guest (x y z from it, Å)": "Mo -2.36 0.00 -0.08; Mo 2.36 0.00 -0.08; Mo 0.00 2.36 0.08; Mo 0.00 -2.36 0.08; Mo 0.00 0.00 -2.38; Mo 0.00 0.00 2.38; N 0.00 2.10 2.14; N -2.10 0.00 -2.14; N 2.09 0.00 -2.14; N 0.00 -2.10 2.14"}}, "added, as an interstitial": {"solution energy, eV": {"r²SCAN": 4.02, "PBEsol": 3.87, "RPBE": 3.76, "optB86b-vdW": 3.79}, "agreement": "r²SCAN, PBEsol, RPBE and optB86b-vdW put it from 3.76 to 4.02 eV, a spread of 6% of r²SCAN's value.", "in r²SCAN": {"form": "The guest lies off the sites, 1.88 Å from the nearest.", "guest's nearest atoms' distances, Å": {"Mo": [2.32, 2.32, 2.41, 2.41, 2.45, 2.45], "N": [2.89, 2.96, 2.96, 2.97, 2.97, 2.99, 2.99]}, "guest's Bader charge, e": -0.59, "guest's Bader volume, Å³": 14.0, "guest's moment, μB": 0.0, "relaxation volume, Å³": 18.8, "atoms around the guest (x y z from it, Å)": "Mo 0.25 -0.07 2.31; Mo 0.06 -0.26 -2.31; Mo 0.06 2.41 -0.01; Mo -2.41 -0.07 0.01; Mo 2.44 -0.06 0.11; Mo 0.06 -2.44 -0.11; N -2.05 2.05 0.00; N -2.06 -0.08 -2.12; N 0.07 2.05 2.13; N 2.16 -0.07 -2.03; N 0.07 -2.16 2.03; N 2.15 2.07 -0.08; N -2.07 -2.16 0.09; N 2.17 -2.17 0.01", "strain energy of the fixed cell, eV": 0.31}}}, "notes_on_the_results": {"doubts": ["With the quicker settings the perfect supercell distorts by itself, and gains 0.18 eV. Its defects may distort it differently, so their energies are uncertain by about that much.", "In r²SCAN this ideal crystal would gain by forming vacancies at any chemical potentials, so a real one probably differs from it, and nothing is given for an equilibrium.", "In r²SCAN the guest and a vacancy on the Mo sites still repel by 0.31 eV when 4.98 Å apart. If that comes from the cell's size, that site's solution, binding and activation energies are off by up to as much.", "With the quicker settings r²SCAN also found a structure 0.59 eV under the lowest interstitial, in which the defect has come apart or disordered the host. It isn't counted."]}, "run_times": ["r²SCAN relaxation of the perfect supercell, in our DFT code (96 atoms): 57 s on 16 vCPUs (AMD EPYC).", "r²SCAN single points at the full cutoff, on the fine mesh with a search for lower electronic states, and on the coarse mesh, in our DFT code, 9 runs (96 to 97 atoms): 766 to 2,203 s each on 16 vCPUs (AMD EPYC, AMD EPYC 9755, Intel Xeon).", "single points in PBEsol, RPBE, optB86b-vdW, in our DFT code, 4 runs (96 to 97 atoms): 130 to 807 s each on 8 vCPUs (AMD EPYC, AMD EPYC 9755, Intel Xeon).", "relaxations of a reference crystal or molecule in each functional, in our DFT code, 8 runs (1 to 8 atoms): 6 to 93 s each on 8 vCPUs (AMD EPYC).", "a search for single sites' forms with the learned potential PET-OMat-S 1.0, which only proposes structures, 2 runs (96 atoms): 93 to 109 s each on 4 vCPUs (AMD EPYC).", "r²SCAN relaxations of one site, in our DFT code, 2 runs (96 atoms): 81 to 174 s each on 8 vCPUs (AMD EPYC).", "a search for forms and paths with the learned potential PET-OMat-S 1.0, which only proposes structures, 2 runs (97 atoms): 1,462 to 1,550 s each on 8 vCPUs (AMD EPYC).", "a stretch of the search for the lowest path, which is many r²SCAN relaxations and elastic bands, in our DFT code, 8 runs (97 atoms): 996 to 3,352 s each on 16 vCPUs (AMD EPYC, Intel Xeon)."]}